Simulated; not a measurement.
{"series": "added HX (9.9 per nm²), on bare amorphous Al₂O₃", "what_changes": "the halogen X", "about": "These values are gathered from the members' own records, and the series may have further members that aren't given here. A pair of members is compared in the methods that have both. The methods disagree on it if two put it in opposite orders, each by more than any stated margin, and it's otherwise too close to tell if one is within that margin. Signs are counted likewise. A percentage is null where the mean size is within the margin. Agreement between methods doesn't show that they're right.", "quantities": [{"quantity": "the mean energy of HX(g) → HX(surface, split or whole), in eV", "methods_and_checks": ["r²SCAN+rVV10, on the lowest structures that a search on learned potentials and DFT's relaxations found. A mean or a change counts from the starting surface. RPBE, rev-vdW-DF2 and HSE06 are single points on the r²SCAN+rVV10 structures and lattice, and of those only rev-vdW-DF2 has dispersion. The cell keeps the untreated lattice, so a modified layer can be strained. Energies have no zero-point, thermal or spin–orbit terms, and none is a barrier. These values haven't been checked against measurements."], "members": [{"member": "F", "note": "Back bonds broken in the cell: 12. Added atoms that lie beneath a neighbour, other than H on N, O or a halogen: 5. Atoms other than H, N, O, S and halogens that lie over 1.2 Å from the starting places that they best match: 6 Al (up to 2.9 Å; 2 lifted by over 1.5 Å, and at most 2.4). Still whole: 0 of the 11 HF. New bonds among the surface's own atoms: 8 Al–O. Formed, and still on the surface: 3 H₂O (3 bonded to an atom of the surface). Its own record lists a doubt.", "r²SCAN+rVV10": -1.62, "RPBE": -1.1, "rev-vdW-DF2": -1.45, "HSE06": -1.37}, {"member": "Cl", "note": "Back bonds broken in the cell: 15. Added atoms that lie beneath a neighbour, other than H on N, O or a halogen: 2. Atoms other than H, N, O, S and halogens that lie over 1.2 Å from the starting places that they best match: 4 Al (up to 5.4 Å; 3 lifted by over 1.5 Å, and at most 4.2). Still whole: 0 of the 11 HCl. New bonds among the surface's own atoms: 9 Al–O. Formed, and still on the surface: 1 H₂O (1 bonded to an atom of the surface).", "r²SCAN+rVV10": -1.21, "RPBE": -0.71, "rev-vdW-DF2": -1.08, "HSE06": -1.0}, {"member": "Br", "note": "Back bonds broken in the cell: 14. Added atoms that lie beneath a neighbour, other than H on N, O or a halogen: 2. Atoms other than H, N, O, S and halogens that lie over 1.2 Å from the starting places that they best match: 4 Al (up to 5.9 Å; 3 lifted by over 1.5 Å, and at most 4.8). Still whole: 0 of the 11 HBr. New bonds among the surface's own atoms: 8 Al–O. Formed, and still on the surface: 1 H₂O (1 bonded to an atom of the surface).", "r²SCAN+rVV10": -1.18, "RPBE": -0.63, "rev-vdW-DF2": -1.04, "HSE06": -0.95}], "agreement": {"margin": 0.03, "all methods": {"on_each_member's_sign": {"agree": 3, "disagree": 0}, "on_each_pair's_order": {"agree": 2, "disagree": 0, "too_close_to_tell": 1}}, "RPBE against r²SCAN+rVV10": {"on_each_member's_sign": {"agree": 3, "disagree": 0}, "on_each_pair's_order": {"agree": 2, "disagree": 0, "too_close_to_tell": 1}, "mean_difference": 0.523, "mean_absolute_difference_as_percent_of_the_mean_size": 39.2, "mean_absolute_difference_in_changes_between_members_as_percent_of_their_mean_size": 11.4}, "rev-vdW-DF2 against r²SCAN+rVV10": {"on_each_member's_sign": {"agree": 3, "disagree": 0}, "on_each_pair's_order": {"agree": 2, "disagree": 0, "too_close_to_tell": 1}, "mean_difference": 0.147, "mean_absolute_difference_as_percent_of_the_mean_size": 11.0, "mean_absolute_difference_in_changes_between_members_as_percent_of_their_mean_size": 9.1}, "HSE06 against r²SCAN+rVV10": {"on_each_member's_sign": {"agree": 3, "disagree": 0}, "on_each_pair's_order": {"agree": 2, "disagree": 0, "too_close_to_tell": 1}, "mean_difference": 0.23, "mean_absolute_difference_as_percent_of_the_mean_size": 17.2, "mean_absolute_difference_in_changes_between_members_as_percent_of_their_mean_size": 9.1}}}, {"quantity": "the rise of the vacuum level over the slab's inside, in eV", "methods_and_checks": ["r²SCAN+rVV10, on the lowest structures that a search on learned potentials and DFT's relaxations found. A mean or a change counts from the starting surface. RPBE, rev-vdW-DF2 and HSE06 are single points on the r²SCAN+rVV10 structures and lattice, and of those only rev-vdW-DF2 has dispersion. The cell keeps the untreated lattice, so a modified layer can be strained. Energies have no zero-point, thermal or spin–orbit terms, and none is a barrier. These values haven't been checked against measurements. A rebuilt layer's shift of levels depends on the structure that its search ended in, which all the methods share. In 76 such layers a second search moved it by a mean 22% (0.24 eV) in r²SCAN+rVV10, and by up to 2 eV, with a change of sign. It moved 78 plain overlayers' shifts by a mean 4%, and seven of those by 0.05 to 0.5 eV."], "members": [{"member": "F", "note": "Its own record lists a doubt.", "r²SCAN+rVV10": 0.09, "RPBE": 0.12, "rev-vdW-DF2": 0.07, "HSE06": 0.13}, {"member": "Cl", "r²SCAN+rVV10": 1.95, "RPBE": 2.0, "rev-vdW-DF2": 1.84, "HSE06": 2.02}, {"member": "Br", "r²SCAN+rVV10": 1.92, "RPBE": 1.93, "rev-vdW-DF2": 1.77, "HSE06": 1.98}], "agreement": {"margin": 0.03, "all methods": {"on_each_member's_sign": {"agree": 3, "disagree": 0}, "on_each_pair's_order": {"agree": 2, "disagree": 0, "too_close_to_tell": 1}}, "RPBE against r²SCAN+rVV10": {"on_each_member's_sign": {"agree": 3, "disagree": 0}, "on_each_pair's_order": {"agree": 2, "disagree": 0, "too_close_to_tell": 1}, "mean_difference": 0.03, "mean_absolute_difference_as_percent_of_the_mean_size": 2.3, "mean_absolute_difference_in_changes_between_members_as_percent_of_their_mean_size": 2.2}, "rev-vdW-DF2 against r²SCAN+rVV10": {"on_each_member's_sign": {"agree": 3, "disagree": 0}, "on_each_pair's_order": {"agree": 2, "disagree": 0, "too_close_to_tell": 1}, "mean_difference": -0.0933, "mean_absolute_difference_as_percent_of_the_mean_size": 7.1, "mean_absolute_difference_in_changes_between_members_as_percent_of_their_mean_size": 7.0}, "HSE06 against r²SCAN+rVV10": {"on_each_member's_sign": {"agree": 3, "disagree": 0}, "on_each_pair's_order": {"agree": 2, "disagree": 0, "too_close_to_tell": 1}, "mean_difference": 0.0567, "mean_absolute_difference_as_percent_of_the_mean_size": 4.3, "mean_absolute_difference_in_changes_between_members_as_percent_of_their_mean_size": 1.6}}}, {"quantity": "the energy to take off AlX₃(g), in eV", "methods_and_checks": ["r²SCAN+rVV10. Each value is one local removal from the lowest structure that a search found, with ligands from within 5 Å. What stays behind was only relaxed, so a value is an upper bound, and can jump by several eV between members with the atom that was within reach and how well its hole heals. All the methods share those structures, so their agreement doesn't make such a jump a trend in etching. None has been checked against a measurement. RPBE, rev-vdW-DF2 and HSE06 are single points on the r²SCAN+rVV10 structures and lattice, and of those only rev-vdW-DF2 has dispersion. The cell keeps the untreated lattice, so a modified layer can be strained. Energies have no zero-point, thermal or spin–orbit terms, and none is a barrier."], "members": [{"member": "F", "note": "Bonds cut: 3 Al–O and 1 Al–F. It had 2 of its 3 ligands, and took 1 from other atoms. Its own record lists a doubt.", "r²SCAN+rVV10": 4.52, "RPBE": 3.05, "rev-vdW-DF2": 4.08, "HSE06": 3.82}, {"member": "Cl", "note": "Bonds cut: 1 Al–Cl. It had 3 of its 3 ligands already.", "r²SCAN+rVV10": 1.84, "RPBE": 0.47, "rev-vdW-DF2": 1.65, "HSE06": 1.1}, {"member": "Br", "note": "Bonds cut: 1 Al–Br. It had 3 of its 3 ligands already.", "r²SCAN+rVV10": 1.61, "RPBE": -0.05, "rev-vdW-DF2": 1.41, "HSE06": 0.72}], "agreement": {"margin": 0.03, "all methods": {"on_each_member's_sign": {"agree": 2, "disagree": 1}, "on_each_pair's_order": {"agree": 3, "disagree": 0}}, "RPBE against r²SCAN+rVV10": {"on_each_member's_sign": {"agree": 2, "disagree": 1}, "on_each_pair's_order": {"agree": 3, "disagree": 0}, "mean_difference": -1.5, "mean_absolute_difference_as_percent_of_the_mean_size": 56.5, "mean_absolute_difference_in_changes_between_members_as_percent_of_their_mean_size": 10.0}, "rev-vdW-DF2 against r²SCAN+rVV10": {"on_each_member's_sign": {"agree": 3, "disagree": 0}, "on_each_pair's_order": {"agree": 3, "disagree": 0}, "mean_difference": -0.277, "mean_absolute_difference_as_percent_of_the_mean_size": 10.4, "mean_absolute_difference_in_changes_between_members_as_percent_of_their_mean_size": 8.6}, "HSE06 against r²SCAN+rVV10": {"on_each_member's_sign": {"agree": 3, "disagree": 0}, "on_each_pair's_order": {"agree": 3, "disagree": 0}, "mean_difference": -0.777, "mean_absolute_difference_as_percent_of_the_mean_size": 29.2, "mean_absolute_difference_in_changes_between_members_as_percent_of_their_mean_size": 6.5}}}, {"quantity": "the energy to take off H₂O(g), in eV", "methods_and_checks": ["r²SCAN+rVV10. Each value is one local removal from the lowest structure that a search found, with ligands from within 5 Å. What stays behind was only relaxed, so a value is an upper bound, and can jump by several eV between members with the atom that was within reach and how well its hole heals. All the methods share those structures, so their agreement doesn't make such a jump a trend in etching. None has been checked against a measurement. RPBE, rev-vdW-DF2 and HSE06 are single points on the r²SCAN+rVV10 structures and lattice, and of those only rev-vdW-DF2 has dispersion. The cell keeps the untreated lattice, so a modified layer can be strained. Energies have no zero-point, thermal or spin–orbit terms, and none is a barrier."], "members": [{"member": "F", "note": "Bonds cut: 1 Al–O. It had 2 of its 2 ligands already. Its own record lists a doubt.", "r²SCAN+rVV10": 1.02, "RPBE": 0.27, "rev-vdW-DF2": 0.85, "HSE06": 0.62}, {"member": "Cl", "note": "Bonds cut: 1 Al–O. It had 2 of its 2 ligands already.", "r²SCAN+rVV10": 1.58, "RPBE": 0.69, "rev-vdW-DF2": 1.41, "HSE06": 1.12}, {"member": "Br", "note": "Bonds cut: 1 Al–O. It had 2 of its 2 ligands already.", "r²SCAN+rVV10": 1.6, "RPBE": 0.68, "rev-vdW-DF2": 1.41, "HSE06": 1.13}], "agreement": {"margin": 0.03, "all methods": {"on_each_member's_sign": {"agree": 3, "disagree": 0}, "on_each_pair's_order": {"agree": 2, "disagree": 0, "too_close_to_tell": 1}}, "RPBE against r²SCAN+rVV10": {"on_each_member's_sign": {"agree": 3, "disagree": 0}, "on_each_pair's_order": {"agree": 2, "disagree": 0, "too_close_to_tell": 1}, "mean_difference": -0.853, "mean_absolute_difference_as_percent_of_the_mean_size": 61.0, "mean_absolute_difference_in_changes_between_members_as_percent_of_their_mean_size": 29.3}, "rev-vdW-DF2 against r²SCAN+rVV10": {"on_each_member's_sign": {"agree": 3, "disagree": 0}, "on_each_pair's_order": {"agree": 2, "disagree": 0, "too_close_to_tell": 1}, "mean_difference": -0.177, "mean_absolute_difference_as_percent_of_the_mean_size": 12.6, "mean_absolute_difference_in_changes_between_members_as_percent_of_their_mean_size": 3.4}, "HSE06 against r²SCAN+rVV10": {"on_each_member's_sign": {"agree": 3, "disagree": 0}, "on_each_pair's_order": {"agree": 2, "disagree": 0, "too_close_to_tell": 1}, "mean_difference": -0.443, "mean_absolute_difference_as_percent_of_the_mean_size": 31.7, "mean_absolute_difference_in_changes_between_members_as_percent_of_their_mean_size": 12.1}}}]}